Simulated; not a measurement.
{"material": "Im-3 IrP₃(110) on F-43m YNiSb(110)", "family": "junctions of semiconductors and insulators", "design": {"substrate": "YNiSb", "film": "IrP3", "fit": 1}, "method": "One abrupt interface between two stoichiometric slabs in vacuum, at 0 K, with the film strained to the substrate. Indices are on the axes of each space group's standard setting. Each crystal was relaxed beforehand in r²SCAN+rVV10 in VASP. The learned potential PET-MAD ranked its faces and endings, and with D3 chose the arrangement, and but for magnetic metals and some other magnets set the film's thinning and inner displacements and each slab's far face, which DFT holds as they are. r²SCAN+rVV10 in our DFT code (PAW, 480 eV, dipole correction) relaxed up to 6 Å on each side of the interface, and the same atoms of each slab alone, for up to three pairs of endings. The values are those of the pair with the highest work of separation less the cost of its two cuts, which is the potential's less what the bare slabs gain in DFT. Band edges are those of the unstrained bulk crystals in HSE06, plus any spin–orbit shift from r²SCAN in VASP, lined up by the atoms' potentials in each slab's middle, and followed to the interface along any field there.", "check_against_measurements": {"summary": "The valence offsets were compared with published measurements on 103 pairs, whatever face was measured, and the conduction offsets on 40, many of them derived from measured gaps. They were 0.91 and 0.93 eV off (root mean square). Half of the valence offsets were within 0.38 eV, but 19 missed by over 1 eV, and the worst by 3.9 eV. Sorted afterwards, those with a face that is said to be made neutral by a partly filled plane, or with a warning of a field, did no better than predicting no change, and those with a gap of over 6 eV were about 1.2 eV off. The work and the dipole are unchecked. About a fifth of the library was added after this comparison: most of its magnets, ordered alloys and semimetals, every crystal of over 24 atoms, and those with Pr, Nd or a noble gas.", "properties": {"valence offset": {"bar": "missed, with a mean error in a change of 0.92 eV, against a bar of 0.35 and 1.76 for predicting no change", "least_change_taken_as_resolved": "0.95 eV"}, "conduction offset": {"bar": "missed, with a mean error in a change of 0.70 eV, against a bar of 0.35 and 1.42 for predicting no change", "least_change_taken_as_resolved": "0.95 eV"}}}, "known_limit": "Our DFT code often warns that a k-mesh, which is shifted off Γ, lacks the crystal's symmetry. For 107 bulk crystals with that warning, the HSE06 gaps were within 0.1 eV of VASP's. Its effect on the slabs is untested.", "warnings": ["Nothing tests how far the two crystals would react in time, or whether this interface could be grown. Other faces, endings or oxygen contents can give very different values."], "caution": "Some of these results are doubtful; see the notes after them.", "substrate": {"formula": "YNiSb", "space_group": "F-43m", "lattice_lengths_A": [6.312, 6.312, 6.312], "face": "(110)", "cells_in_the_ending": 1, "outer_planes_before_relaxing": "YNiSb, YNiSb at 2.2 Å", "on_the_relaxed_bare_face": "each element's outermost atom lies at a depth of 0.0 Å for Sb, 0.1 Å for Y and 0.3 Å for Ni", "hse06_gap_eV": 0.4, "r2scan_rvv10_gap_without_spin_orbit_coupling_eV": 0.4, "spin_orbit_coupling_included": true, "bare_ionisation_energy_eV": 3.8, "bare_electron_affinity_eV": 3.4}, "film": {"formula": "IrP3", "space_group": "Im-3", "lattice_lengths_A": [8.019, 8.019, 8.019], "face": "(110)", "cells_in_the_ending": 1, "outer_planes_before_relaxing": "Ir, P₂ at 0.8 Å, P at 1.2 Å, P₂ at 2.0 Å (the cut goes through a plane of Ir₂, and leaves it partly filled, with Ir)", "on_the_relaxed_bare_face": "each element's outermost atom lies at a depth of 0.0 Å for Ir and 0.5 Å for P", "note": "The lattice lengths are the unstrained crystal's, and the bare levels the strained film's.", "hse06_gap_eV": 0.7, "r2scan_rvv10_gap_without_spin_orbit_coupling_eV": 0.28, "spin_orbit_coupling_included": true, "bare_ionisation_energy_eV": 3.94, "bare_electron_affinity_eV": 3.25}, "fit": "2 cells of IrP₃(110) on 3 of YNiSb(110), with [001] along [1-1-2], in 84.5 Å² and 218 atoms; the film is strained by −3.6% and −3.6% in the plane and +2.3% along its normal", "values": {"valence_offset_eV": 0.45, "conduction_offset_eV": 0.75, "work_of_separation_J_per_m2": 2.5, "shortest_distance_across_A": 2.13, "interface_dipole_eV": 0.6, "alignment": "a broken gap (type III), with the lower conduction edge in YNiSb and the higher valence edge in IrP₃"}, "standard_errors": {"valence_offset_eV": 0.2, "conduction_offset_eV": 0.2, "interface_dipole_eV": 0.2}, "definitions": {"valence_offset_eV": "The film's valence edge less the substrate's.", "conduction_offset_eV": "The film's conduction edge less the substrate's.", "work_of_separation_J_per_m2": "The energy to part the interface into two relaxed slabs, with the film still strained.", "shortest_distance_across_A": "The shortest distance between an atom of the substrate and one of the film.", "interface_dipole_eV": "How far joining raises the film's levels against the substrate's, from where a common vacuum level puts them.", "standard_errors": "Rough allowances for tied endings, a field in a slab, charge in r²SCAN's bands or a semimetal's gap on the k-mesh. They aren't statistical, and leave out the method's own error."}, "search": ["the learned potential PET-MAD, with D3's dispersion, relaxed 32 placings, and has a work of separation of 2.60 J/m² for this one", "YNiSb ends, before relaxing and in one cell of its face, in YNiSb, YNiSb at 2.2 Å", "IrP₃ ends, before relaxing and in one cell of its face, in Ir, P₂ at 0.8 Å, P at 1.2 Å, P₂ at 2.0 Å (the cut goes through a plane of Ir₂, and leaves it partly filled, with Ir)"], "other_endings": [], "bonding": "shortest distance across 2.13 Å (P–Ni, the film's atom first); contacts within 1.17 times their covalent radii and 0.7 Å of both atoms' shortest: P–Ni 4.7 per nm² at 2.13–2.26 Å, Ir–Sb 3.5 per nm² at 2.59–2.79 Å, Ir–Ni 1.2 per nm² at 2.60 Å, P–Y 7.1 per nm² at 2.70–3.09 Å, Ir–Y 1.2 per nm² at 3.08 Å", "structure": {"cell_A": [[4.463, 6.312, 0.0], [-8.927, 6.312, 0.0], [0.0, 0.0, 57.6]], "symbols": "Y Ni Sb Y Ni Sb Y Ni Sb Y Ni Sb Y Ni Sb Y Ni Sb Y Ni Sb Y Ni Sb Y Ni Sb Y Ni Sb Y Ni Sb Y Ni Sb Y Ni Sb Y Ni Sb Y Ni Sb Y Ni Sb Y Ni Sb Y Ni Sb Y Ni Sb Y Ni Sb Y Ni Sb Y Ni Sb Y Ni Sb Y Ni Sb Y Ni Sb Y Ni Sb Y Ni Sb Y Ni Sb Y Ni Sb Y Ni Sb Ir P P P P P P Ir Ir P P P P P P Ir Ir P P P P P P Ir Ir P P P P P P Ir Ir P P P P P P Ir Ir P P P P P P Ir Ir P P P P P P Ir Ir P P P P P P Ir Ir P P P P P P Ir Ir P P P P P P Ir Ir P P P P P P Ir Ir P P P P P P Ir Ir P P P P P P Ir Ir P P P P P P Ir Ir P P P P P P Ir Ir P P P P P P Ir", "substrate_atoms": 90, "positions_from_the_learned_potential_A": [[-2.23, 9.51, 6.63], [-4.47, 7.82, 6.82], [-2.23, 6.38, 6.57], [-4.46, 6.31, 8.87], [-2.23, 11.02, 8.87], [-4.47, 9.48, 8.85], [-2.23, 9.47, 11.1], [-4.46, 7.89, 11.1], [-2.23, 6.31, 11.1], [-4.46, 6.31, 13.33], [-6.69, 4.73, 13.33], [-4.46, 9.47, 13.33], [-2.23, 9.47, 15.56], [-4.46, 7.89, 15.56], [-2.23, 6.31, 15.56], [-4.46, 6.31, 17.8], [-6.69, 4.73, 17.8], [-4.46, 9.47, 17.8], [-2.23, 9.47, 20.03], [-4.46, 7.89, 20.03], [-2.23, 6.31, 20.03], [-4.42, 6.3, 22.25], [-6.68, 4.73, 22.23], [-4.42, 9.47, 22.25], [-2.17, 9.57, 24.59], [-4.41, 7.93, 24.42], [-2.2, 6.38, 24.61], [-4.67, 6.31, 26.67], [-2.24, 10.48, 27.52], [-4.56, 9.48, 26.54], [2.23, 3.2, 6.63], [-0.0, 1.51, 6.82], [-6.69, 6.38, 6.57], [-4.46, 12.62, 8.87], [2.23, 4.71, 8.87], [-0.0, 3.17, 8.85], [2.23, 3.16, 11.1], [0.0, 1.58, 11.1], [-6.69, 6.31, 11.1], [0.0, 0.0, 13.33], [2.23, 4.73, 13.33], [0.0, 3.16, 13.33], [-6.69, 9.47, 15.56], [0.0, 1.58, 15.56], [-6.69, 6.31, 15.56], [0.0, 0.0, 17.8], [2.23, 4.73, 17.8], [0.0, 3.16, 17.8], [2.23, 3.16, 20.03], [0.0, 1.58, 20.03], [-6.69, 6.31, 20.03], [4.43, 6.3, 22.23], [2.21, 4.75, 22.22], [-0.03, 3.15, 22.22], [2.22, 3.17, 24.37], [-0.03, 1.58, 24.41], [-6.7, 6.41, 24.33], [-8.82, 6.25, 26.66], [2.27, 4.63, 26.74], [0.07, 3.19, 26.52], [-2.23, 3.2, 6.63], [-0.0, 7.82, 6.82], [2.23, 6.38, 6.57], [0.0, 6.31, 8.87], [-2.23, 4.71, 8.87], [-4.47, 3.17, 8.85], [-2.23, 3.16, 11.1], [0.0, 7.89, 11.1], [2.23, 6.31, 11.1], [0.0, 6.31, 13.33], [-2.23, 4.73, 13.33], [-4.46, 3.16, 13.33], [-2.23, 3.16, 15.56], [-0.0, 7.89, 15.56], [2.23, 6.31, 15.56], [0.0, 6.31, 17.8], [-2.23, 4.73, 17.8], [-4.46, 3.16, 17.8], [-2.23, 3.16, 20.03], [-0.0, 7.89, 20.03], [2.23, 6.31, 20.03], [-0.01, 6.31, 22.3], [-2.23, 4.73, 22.27], [-0.01, 9.45, 22.28], [-2.24, 3.2, 24.53], [0.0, 7.85, 24.59], [2.2, 6.32, 24.56], [0.2, 6.37, 27.32], [-2.28, 4.91, 26.86], [-4.39, 3.14, 26.73], [0.1, 5.69, 51.03], [-1.99, 6.16, 50.48], [-2.86, 4.14, 50.38], [-5.36, 7.29, 50.08], [0.28, 4.58, 49.19], [-1.17, 2.94, 49.18], [-6.66, 8.16, 48.49], [-4.32, 4.13, 48.38], [-2.13, 7.34, 48.43], [-4.19, 6.4, 48.35], [-2.27, 3.79, 47.44], [-1.01, 5.57, 47.53], [-5.42, 7.3, 46.77], [-2.26, 8.4, 46.33], [-5.4, 3.96, 46.33], [-4.34, 8.92, 45.49], [0.12, 5.76, 45.48], [-4.2, 3.11, 44.66], [-1.05, 7.56, 44.66], [-1.03, 4.21, 44.21], [-4.2, 7.77, 43.44], [-5.45, 6.0, 43.44], [-2.25, 5.07, 42.62], [-2.11, 7.34, 42.58], [-4.34, 4.18, 42.58], [0.25, 3.3, 42.55], [-6.73, 6.91, 41.73], [-5.47, 8.68, 41.73], [-0.97, 4.16, 40.95], [-4.49, 5.26, 40.5], [-3.17, 7.12, 40.5], [0.12, 5.76, 39.68], [-4.35, 8.92, 39.68], [-1.97, 6.26, 38.86], [-3.29, 4.4, 38.86], [-5.49, 7.36, 38.41], [0.26, 4.62, 37.64], [-0.99, 2.85, 37.64], [-6.71, 8.22, 36.81], [-4.34, 4.18, 36.78], [-2.11, 7.34, 36.78], [-4.21, 6.46, 36.75], [-2.26, 3.75, 35.93], [-1.01, 5.52, 35.93], [-5.43, 7.31, 35.15], [-2.26, 8.41, 34.7], [-5.4, 3.96, 34.7], [-4.35, 8.92, 33.91], [0.12, 5.76, 33.86], [-4.18, 3.12, 33.02], [-1.07, 7.53, 33.01], [-1.04, 4.22, 32.55], [-4.16, 7.74, 31.93], [-5.4, 5.99, 32.0], [-2.3, 5.06, 30.93], [-2.11, 7.34, 30.96], [-4.43, 4.19, 31.0], [0.25, 3.33, 30.87], [-6.61, 6.83, 30.33], [-5.34, 8.58, 30.2], [-1.0, 4.26, 29.3], [-5.61, 5.28, 29.08], [-2.38, 6.62, 28.29], [-3.66, 8.36, 28.7], [-6.6, 5.69, 51.03], [-8.69, 6.16, 50.48], [-5.1, 10.46, 50.38], [1.33, 7.29, 50.08], [-6.41, 4.58, 49.19], [-3.4, 9.25, 49.18], [0.03, 8.16, 48.49], [2.38, 4.13, 48.38], [0.11, 1.03, 48.43], [2.5, 6.4, 48.35], [-4.5, 10.1, 47.44], [-7.7, 5.57, 47.53], [1.28, 7.3, 46.77], [-0.03, 2.09, 46.33], [1.3, 3.96, 46.33], [-2.11, 2.6, 45.49], [-6.58, 5.76, 45.48], [-6.43, 9.42, 44.66], [-7.75, 7.56, 44.66], [-3.26, 10.52, 44.21], [-1.97, 1.46, 43.44], [1.24, 6.0, 43.44], [-4.48, 11.38, 42.62], [0.12, 1.03, 42.58], [2.35, 4.18, 42.58], [-1.98, 9.61, 42.55], [-0.03, 6.91, 41.73], [-3.24, 2.36, 41.73], [-3.2, 10.47, 40.95], [2.2, 5.26, 40.5], [-0.94, 0.8, 40.5], [-6.58, 5.76, 39.68], [-2.11, 2.6, 39.68], [-8.67, 6.26, 38.86], [-5.52, 10.72, 38.86], [1.2, 7.36, 38.41], [-6.43, 4.62, 37.64], [-3.22, 9.16, 37.64], [-0.01, 8.22, 36.81], [2.35, 4.18, 36.78], [0.12, 1.03, 36.78], [2.48, 6.46, 36.75], [-4.49, 10.06, 35.93], [-7.7, 5.52, 35.93], [1.27, 7.31, 35.15], [-0.03, 2.1, 34.7], [1.29, 3.96, 34.7], [-2.11, 2.61, 33.86], [-6.58, 5.76, 33.93], [-6.43, 9.43, 33.04], [-7.74, 7.57, 33.08], [-3.3, 10.53, 32.68], [-1.95, 1.49, 31.8], [1.28, 5.99, 31.81], [-4.49, 11.41, 31.07], [0.16, 1.03, 30.99], [2.4, 4.15, 30.91], [-2.02, 9.6, 31.1], [0.04, 6.84, 30.12], [-3.26, 2.39, 30.07], [-3.19, 10.45, 29.47], [2.41, 5.28, 28.79], [-0.93, 0.82, 28.95], [-2.1, 2.63, 28.14]], "relaxed_positions_A": [[-2.23, 9.51, 6.63], [-4.47, 7.82, 6.82], [-2.23, 6.38, 6.57], [-4.46, 6.31, 8.87], [-2.23, 11.02, 8.87], [-4.47, 9.48, 8.85], [-2.23, 9.47, 11.1], [-4.46, 7.89, 11.1], [-2.23, 6.31, 11.1], [-4.46, 6.31, 13.33], [-6.69, 4.73, 13.33], [-4.46, 9.47, 13.33], [-2.23, 9.47, 15.56], [-4.46, 7.89, 15.56], [-2.23, 6.31, 15.56], [-4.46, 6.31, 17.8], [-6.69, 4.73, 17.8], [-4.46, 9.47, 17.8], [-2.23, 9.47, 20.03], [-4.46, 7.89, 20.03], [-2.23, 6.31, 20.03], [-4.42, 6.3, 22.24], [-6.68, 4.72, 22.24], [-4.42, 9.46, 22.25], [-2.19, 9.55, 24.58], [-4.41, 7.93, 24.42], [-2.19, 6.35, 24.56], [-4.64, 6.26, 26.64], [-2.23, 10.47, 27.6], [-4.54, 9.43, 26.56], [2.23, 3.2, 6.63], [-0.0, 1.51, 6.82], [-6.69, 6.38, 6.57], [-4.46, 12.62, 8.87], [2.23, 4.71, 8.87], [-0.0, 3.17, 8.85], [2.23, 3.16, 11.1], [0.0, 1.58, 11.1], [-6.69, 6.31, 11.1], [0.0, 0.0, 13.33], [2.23, 4.73, 13.33], [0.0, 3.16, 13.33], [-6.69, 9.47, 15.56], [0.0, 1.58, 15.56], [-6.69, 6.31, 15.56], [0.0, 0.0, 17.8], [2.23, 4.73, 17.8], [0.0, 3.16, 17.8], [2.23, 3.16, 20.03], [0.0, 1.58, 20.03], [-6.69, 6.31, 20.03], [4.43, 6.3, 22.24], [2.22, 4.74, 22.24], [-0.03, 3.15, 22.24], [2.22, 3.14, 24.38], [-0.03, 1.56, 24.47], [-6.7, 6.38, 24.33], [-8.81, 6.16, 26.68], [2.25, 4.57, 26.76], [0.03, 3.17, 26.54], [-2.23, 3.2, 6.63], [-0.0, 7.82, 6.82], [2.23, 6.38, 6.57], [0.0, 6.31, 8.87], [-2.23, 4.71, 8.87], [-4.47, 3.17, 8.85], [-2.23, 3.16, 11.1], [0.0, 7.89, 11.1], [2.23, 6.31, 11.1], [0.0, 6.31, 13.33], [-2.23, 4.73, 13.33], [-4.46, 3.16, 13.33], [-2.23, 3.16, 15.56], [0.0, 7.89, 15.56], [2.23, 6.31, 15.56], [0.0, 6.31, 17.8], [-2.23, 4.73, 17.8], [-4.46, 3.16, 17.8], [-2.23, 3.16, 20.03], [0.0, 7.89, 20.03], [2.23, 6.31, 20.03], [-0.0, 6.31, 22.29], [-2.22, 4.72, 22.27], [-0.01, 9.45, 22.28], [-2.26, 3.16, 24.52], [-0.01, 7.85, 24.57], [2.19, 6.29, 24.58], [0.19, 6.32, 27.34], [-2.3, 4.89, 26.8], [-4.41, 3.1, 26.73], [0.09, 5.74, 51.09], [-2.0, 6.2, 50.54], [-2.87, 4.18, 50.43], [-5.37, 7.33, 50.13], [0.28, 4.62, 49.24], [-1.18, 2.98, 49.23], [-6.67, 8.2, 48.55], [-4.32, 4.17, 48.43], [-2.13, 7.38, 48.49], [-4.2, 6.44, 48.41], [-2.28, 3.83, 47.5], [-1.02, 5.61, 47.58], [-5.42, 7.34, 46.83], [-2.27, 8.44, 46.39], [-5.41, 4.0, 46.38], [-4.35, 8.96, 45.54], [0.11, 5.8, 45.54], [-4.21, 3.15, 44.72], [-1.06, 7.6, 44.72], [-1.04, 4.25, 44.27], [-4.21, 7.81, 43.49], [-5.46, 6.04, 43.49], [-2.25, 5.11, 42.67], [-2.12, 7.38, 42.64], [-4.35, 4.22, 42.64], [0.25, 3.34, 42.6], [-6.73, 6.95, 41.78], [-5.48, 8.72, 41.78], [-0.97, 4.2, 41.0], [-4.5, 5.3, 40.56], [-3.18, 7.16, 40.56], [0.11, 5.8, 39.74], [-4.35, 8.96, 39.74], [-1.98, 6.3, 38.91], [-3.29, 4.44, 38.92], [-5.5, 7.4, 38.47], [0.26, 4.66, 37.69], [-0.99, 2.89, 37.69], [-6.72, 8.26, 36.87], [-4.35, 4.22, 36.84], [-2.12, 7.38, 36.84], [-4.22, 6.5, 36.8], [-2.27, 3.79, 35.98], [-1.01, 5.56, 35.98], [-5.44, 7.36, 35.2], [-2.27, 8.45, 34.76], [-5.41, 4.0, 34.75], [-4.36, 8.96, 33.96], [0.11, 5.8, 33.91], [-4.2, 3.15, 33.08], [-1.08, 7.59, 33.07], [-1.05, 4.26, 32.62], [-4.17, 7.79, 31.97], [-5.42, 6.03, 32.03], [-2.31, 5.1, 30.98], [-2.12, 7.38, 31.01], [-4.43, 4.24, 31.04], [0.23, 3.36, 30.93], [-6.62, 6.83, 30.36], [-5.36, 8.62, 30.26], [-0.99, 4.29, 29.35], [-5.53, 5.34, 29.06], [-2.37, 6.63, 28.24], [-3.71, 8.3, 28.74], [-6.61, 5.74, 51.09], [-8.69, 6.2, 50.54], [-5.1, 10.5, 50.43], [1.33, 7.33, 50.13], [-6.42, 4.62, 49.24], [-3.41, 9.3, 49.23], [0.02, 8.2, 48.55], [2.37, 4.17, 48.43], [0.1, 1.07, 48.49], [2.5, 6.44, 48.41], [-4.51, 10.14, 47.5], [-7.71, 5.61, 47.58], [1.27, 7.34, 46.83], [-0.04, 2.13, 46.39], [1.29, 4.0, 46.38], [-2.12, 2.64, 45.54], [-6.58, 5.8, 45.54], [-6.44, 9.46, 44.72], [-7.76, 7.6, 44.72], [-3.27, 10.56, 44.27], [-1.97, 1.5, 43.49], [1.24, 6.04, 43.49], [-4.49, 11.42, 42.67], [0.11, 1.07, 42.64], [2.34, 4.22, 42.64], [-1.99, 9.65, 42.6], [-0.04, 6.95, 41.78], [-3.25, 2.4, 41.78], [-3.2, 10.51, 41.0], [2.2, 5.3, 40.56], [-0.95, 0.84, 40.56], [-6.58, 5.8, 39.74], [-2.12, 2.65, 39.74], [-8.67, 6.3, 38.91], [-5.52, 10.76, 38.92], [1.19, 7.4, 38.47], [-6.44, 4.66, 37.69], [-3.23, 9.2, 37.69], [-0.02, 8.26, 36.87], [2.34, 4.22, 36.84], [0.11, 1.07, 36.84], [2.48, 6.5, 36.8], [-4.5, 10.1, 35.98], [-7.71, 5.56, 35.98], [1.26, 7.36, 35.2], [-0.03, 2.14, 34.76], [1.28, 4.0, 34.75], [-2.12, 2.65, 33.92], [-6.59, 5.81, 33.98], [-6.44, 9.47, 33.09], [-7.76, 7.61, 33.11], [-3.3, 10.58, 32.72], [-1.94, 1.52, 31.86], [1.27, 6.02, 31.85], [-4.49, 11.43, 31.07], [0.15, 1.06, 31.01], [2.38, 4.19, 30.97], [-2.04, 9.65, 31.08], [0.02, 6.92, 30.17], [-3.27, 2.43, 30.17], [-3.26, 10.42, 29.46], [2.47, 5.31, 28.81], [-0.95, 0.89, 28.93], [-2.16, 2.7, 28.2]], "largest_force_eV_per_A": 0.065}, "notes_on_the_results": {"warnings": ["Alone, the slab of IrP₃ has states deep in its gap, as a face that isn't fully reconstructed does. Its bare levels, the dipole and the work may therefore be far from a real surface's, and so may the line-up where the crystals hardly bond.", "In r²SCAN's narrower gaps the two crystals' bands overlap, so charge that passes between them may make the offsets too small."]}, "run_times": ["structure search with the learned potential PET-MAD and D3 (218 atoms): 372 s on 16 vCPUs (AMD EPYC).", "r²SCAN+rVV10 potentials and edges of a bulk crystal in our DFT code, 2 runs (3 to 16 atoms): 5 to 7 s each on 16 vCPUs (AMD EPYC, Intel Xeon).", "HSE06 band edges of a bulk crystal in our DFT code, 2 runs (3 to 16 atoms): 7 to 12 s each on 16 vCPUs (AMD EPYC).", "r²SCAN+rVV10 relaxation of a slab in our DFT code, 3 runs (90 to 218 atoms): 96 to 3,549 s each on 16 vCPUs (AMD EPYC, Intel Xeon).", "r²SCAN+rVV10 single point of a slab in our DFT code, 3 runs (90 to 218 atoms): 48 to 715 s each on 16 vCPUs (AMD EPYC, Intel Xeon)."]}